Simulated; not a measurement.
{"formula": "Rb4VTe4", "space_group": "P4_2/nmc", "property": "magnetic ground state among collinear orders", "method": {"name": "r²SCAN+rVV10", "program": "dft", "known_error": "On insulators without a U in our tests, it told rightly whether a magnet has a net moment or is an antiferromagnet in 124 of 135, missed measured ordered moments by 0.4 μB on average, and gave an order to 9 of 22 that really have none. Its competing phases and elements may have used any of our builds. Put on one zero, their energies agreed within 0.13 meV per atom in nine of ten, but about one magnetic run in fifty ended in another state."}, "notes": ["The moments are spins alone, and a site's is that within a sphere whose radius is about 0.4 of its atom's shortest bond.", "The values with spin–orbit coupling rest on a further run, with no atom moved and the spins started along c. All the others leave it out.", "Without a U, the gap in r²SCAN+rVV10 of a compound with moments on an open d shell can be several times too narrow."], "caution": "Some of these results are doubtful; see the notes after them.", "values": {"magnetic_order": "ferromagnetic", "kind_of_order_is_decided_in_this_method": false, "net_moment_μB_per_formula_unit": 1.0, "magnetisation_T": 0.03, "site_moments_μB": {"V": 1.2, "Te": -0.04}, "with_spin_orbit": {"sizes_of_spin_moments_μB": {"V": 1.21}, "net_spin_moment_μB_per_formula_unit": 1.02}, "without_it_on_the_same_k_points": {"sizes_of_spin_moments_μB": {"V": 1.2}, "net_spin_moment_μB_per_formula_unit": 1.0}, "list_of_orders": [{"order": "spins opposed in none of the V–V pairs at 7.54 Å and half at 8.10 Å", "energy_meV_per_magnetic_atom": -0.1}, {"order": "parallel spins", "energy_meV_per_magnetic_atom": 0}, {"order": "spins opposed in none of the V–V pairs at 7.54 Å and all at 8.10 Å", "energy_meV_per_magnetic_atom": 0.3}, {"order": "spins opposed in all of the V–V pairs at 7.54 Å and half at 8.10 Å", "energy_meV_per_magnetic_atom": 0.3}]}, "structure": {"origin_choice": 2, "cell": {"a": 10.138, "c": 7.54}, "sites": [["Rb", "8g", 0.25, 0.0252, 0.5842], ["V", "2a", 0.75, 0.25, 0.75], ["Te", "8g", 0.25, 0.5362, 0.0669]], "relaxed_in": "r²SCAN+rVV10", "starting_structure": "a guess, made by putting other elements into another crystal's structure, and relaxing or resizing it with learned potentials"}, "ground_state": {"method": "r²SCAN+rVV10", "program": "dft", "energy_above_hull_meV_per_atom": 2}, "notes_on_the_results": {"notes": ["By their coarse meshes of k-points, the list's energies can be several meV off.", "The magnetic order is undecided, since the lowest states are too close to rank with confidence. One of them has opposed spins and no net moment, and the values are for another. The spins lie 7.5 Å or more apart and hardly couple, so they would be paramagnetic at all but the lowest temperatures.", "No state is clearly lower than this one, of those found from five collinear starts. The list's distances and energies, per V, are from rougher runs with fewer k-points, on the structure relaxed from parallel spins. With the full k-points, and relaxed only where that promised a gain, the best other state lies 0.1 meV per V lower. That is so slight that parallel spins are shown by convention. The gap depends on the order: in r²SCAN+rVV10 and on the same k-points, another state, with opposed spins and no net moment, has a gap that is 0.06 eV wider. The list leaves out the state without moments, which lies at +553."]}}